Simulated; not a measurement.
{"formula": "LiPaBr6", "space_group": "C2", "property": "orbital make-up of the electronic states", "method": {"name": "r²SCAN+rVV10, with Löwdin's projections of the states", "program": "our DFT code", "known_error": "In our tests on 61 crystals, our DFT code and VASP agreed within 0.05 eV on a centre and 1 point on a share nine times in ten, but another choice of orbitals often changes a share by 10 to 60% of itself, and typically moves a centre by 0.1 eV, or by 0.3 for an early metal's d and 0.7 for a metal's p."}, "notes": ["Our DFT code projects the states on free atoms' orbitals, made orthogonal by Löwdin's method, and our own script averages over energy, so counts and shares are approximate.", "A shell's centre is the mean energy of the middle 80% of its filled states, over all its element's atoms, and its marks are the means around their 10% and 90% points. Its count includes its share of the bonds, so a formally empty shell has one too.", "Energies are from the valence-band top, and states are counted down to −12 eV, or −17 for Pa 6d and Br 4p. A shell may have gaps between its marks, so its centre is a mean and needn't be a level. Weight in a distant band can pull a mark far out, and the centre too.", "In reality the 5f states of Pa are much changed by spin–orbit coupling and by correlation, which are left out, so their figures are only a rough guide.", "The shares of the highest filled and the lowest empty state are means over any states that are degenerate with them. Those within 0.3 eV can differ, since a flatter band nearby can outweigh that state.", "The rest of the states lies in shells that aren't named, such as most elements' outer s, or in no orbital, as between the atoms. Most metals' empty p shells aren't projected on, so their neighbours' counts and shares take in part of that weight.", "The d shell of Pa is wide enough to take in part of the neighbours' states, so its weight in the filled states can be too high.", "These states are calculated without spin–orbit coupling, which would split Br 4p.", "The remaining notes are on the crystal's structure and ground state.", "Few compounds of Pa have been made, so a missing competing phase is likelier than usual.", "Where empty 5f levels set the gap, that in r²SCAN+rVV10 can be far narrower than a hybrid functional's, and we haven't tested it against measurement.", "With spin–orbit coupling a gap in r²SCAN+rVV10 is usually too narrow, so it needn't be nearer the real one than the gap without."], "caution": "The crystal's structure or ground state is in some doubt; see the notes after the results.", "structure": {"cell": {"a": 6.79, "b": 11.656, "c": 6.761, "beta": 110.17}, "sites": [["Li", "2a", 0, 0, 0], ["Pa", "2b", 0, 0.1599, 0.5], ["Br", "4c", 0.2376, 0.9941, 0.7563], ["Br", "4c", 0.2457, 0.3214, 0.7505], ["Br", "4c", 0.2478, 0.1545, 0.2599]], "relaxed_in": "r²SCAN+rVV10", "starting_structure": "a guess, made by putting other elements into another crystal's structure, and relaxing or resizing it with learned potentials"}, "values": {"filled_shells": {"Pa 6d": {"electrons_per_atom": 2.6, "centre_eV": null, "lower_mark_eV": null, "upper_mark_eV": -1.4}, "Pa 5f": {"electrons_per_atom": 1.6, "centre_eV": -1.06, "lower_mark_eV": -1.8, "upper_mark_eV": -0.6}, "Br 4p": {"electrons_per_atom": 5.2, "centre_eV": -1.42, "lower_mark_eV": -2.7, "upper_mark_eV": -0.4}}, "shares_within_0.3_eV_of_the_valence_band_top_percent": {"Br 4p": 98, "Pa 5f": 1}, "shares_within_0.3_eV_of_the_conduction_band_bottom_percent": {"Pa 5f": 93, "Br 4p": 6, "the rest": 1}, "shares_of_the_highest_filled_state_percent": {"Br 4p": 99}, "shares_of_the_lowest_empty_state_percent": {"Pa 5f": 100}}, "ground_state": {"method": "r²SCAN+rVV10", "program": "our DFT code", "energy_above_hull_meV_per_atom": 0, "magnetic_order": "none"}, "notes_on_the_results": {"notes": ["Part of Pa 6d lies far down, among the s bands, which pull its lower mark down to −13.7 eV, and can pull its centre too, which comes out at −4.00 eV, so neither is given as a value.", "The remaining notes are on the crystal's structure and ground state.", "The crystal's relaxation moved far from the starting structure.", "The crystal's strongest bonds, judged by their lengths, formed chains before its relaxation, and now form a three-dimensional network."]}, "run_times": {"this_property": ["Our DFT code, r²SCAN+rVV10 single point with density of states (8 atoms, 100 k-points, 900-point k-mesh for the density of states): 55 s on 16 vCPUs (Intel Xeon)."]}}